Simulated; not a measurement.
{"series": "Pairs of an interstitial H with a defect on a site of Ga in zinc-blende GaAs, at the charge -2", "what_changes": "the partner", "about": "These values are gathered from the members' own records, and the series may have further members that aren't given here. A pair of members is compared in the methods that have both. The methods disagree on it if two put it in opposite orders, each by more than any stated margin, and it's otherwise too close to tell if one is within that margin. Signs are counted likewise. A percentage is null where the mean size is within the margin. Agreement between methods doesn't show that they're right.", "quantities": [{"quantity": "the relaxation volume with the Fermi level tied to the valence band's edge, in Å³", "methods_and_checks": ["Plane-wave PAW DFT, from supercells' stresses, with each method on its own lattice. Against measurements, and as a share of their mean size, HSE06 missed the volumes of 12 dopants in Si, Ge, GaAs and diamond by 20% on average, the pressure shifts of 16 levels in Si, Ge, GaAs and InP by 19%, and the traceless dipoles of 6 defects in Si and diamond by 26%, with every clear sign right. Most of those levels' shifts are largely the band's own. No other host was checked, and so no oxide or nitride."], "members": [{"member": "Mg on a site of Ga", "note": "In the search this pair lay above its separated parts at every Fermi level, so it isn't bound, and would last only while they can't move.", "HSE06": 10.5, "DD-r²SCAN": 10.4, "r²SCAN": 10.2}, {"member": "a vacancy of Ga", "HSE06": -7.8, "DD-r²SCAN": -7.6, "r²SCAN": -8.0}], "agreement": {"margin": 0.7, "all methods": {"on_each_member's_sign": {"agree": 2, "disagree": 0}, "on_each_pair's_order": {"agree": 1, "disagree": 0}}, "DD-r²SCAN against HSE06": {"on_each_member's_sign": {"agree": 2, "disagree": 0}, "on_each_pair's_order": {"agree": 1, "disagree": 0}, "mean_difference": 0.05, "mean_absolute_difference_as_percent_of_the_mean_size": 1.6, "mean_absolute_difference_in_changes_between_members_as_percent_of_their_mean_size": 1.6}, "r²SCAN against HSE06": {"on_each_member's_sign": {"agree": 2, "disagree": 0}, "on_each_pair's_order": {"agree": 1, "disagree": 0}, "mean_difference": -0.25, "mean_absolute_difference_as_percent_of_the_mean_size": 2.7, "mean_absolute_difference_in_changes_between_members_as_percent_of_their_mean_size": 0.5}}}]}